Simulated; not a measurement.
{"formula": "Li2RaGeS4", "space_group": "I-42m", "property": "effective masses", "method": {"name": "r²SCAN without spin–orbit coupling or phonons, as the bare bands' conductivity masses, averaged over each edge's carriers at 300 K", "program": "The DFT code and BoltzTraP2 26.3.1", "known_error": "In our tests against HSE06 with spin–orbit coupling, r²SCAN's mean masses were 8% off for the electrons of 12 semiconductors and 13% off for the holes of nine, which were mostly too light."}, "notes": ["A carrier's mass is the harmonic mean over directions.", "The distance to the next band is the least at one k-point, among the states within 0.1 eV of the edge.", "Coordinates of k are in the reciprocal axes of the conventional cell.", "The remaining notes are on the crystal's structure and ground state.", "Nearly all the compounds of Ra from which the hull is built are copies of like elements' compounds, so a missing competing phase is likelier than usual.", "The gap in r²SCAN is typically 20 to 30% too narrow, by our tests."], "structure": {"cell": {"a": 6.721, "c": 8.357}, "sites": [["Li", "4d", 0, 0.5, 0.25], ["Ra", "2a", 0, 0, 0], ["Ge", "2b", 0, 0, 0.5], ["S", "8i", 0.1891, 0.1891, 0.3436]], "relaxed_in": "r²SCAN", "starting_structure": "a guess, made by putting other elements into another crystal's structure, with its cell estimated from like compounds, by learned potentials and a fit to DFT's volumes"}, "values": {"electron_mass_mₑ": 0.48, "electron_masses_by_direction_mₑ": {"in the ab plane": 0.52, "along c": 0.42}, "electron_density_of_states_mass_mₑ": 0.48, "effective_density_of_conduction_states_at_300_K_per_cm3": 8.2e+18, "conduction_bottom_at": "zone-boundary point k = (0, 0, 1)", "distance_to_the_next_conduction_band_eV": 2.04, "hole_mass_mₑ": 1.3, "hole_masses_by_direction_mₑ": {"in the ab plane": 1.2, "along c": 1.4}, "hole_density_of_states_mass_mₑ": 1.2, "effective_density_of_valence_states_at_300_K_per_cm3": 3.3e+19, "valence_top_at": "zone-boundary point k = (0, 0, 1)", "distance_to_the_next_valence_band_eV": 0.23}, "ground_state": {"method": "r²SCAN", "program": "dft", "energy_above_hull_meV_per_atom": 0, "magnetic_order": "none"}, "run_times": {"this_property": ["r²SCAN single point with band energies, 3 runs (8 atoms, 75 k-points): from 9 s (bands at 3 k-points) to 23 s (bands at 77 k-points) on 4 vCPUs (Intel Xeon), summing to 49 s.", "r²SCAN single point with band energies, 3 runs (8 atoms, 75 k-points): from 10 s (bands at 193 k-points) to 18 s (bands at 320 k-points) on 16 vCPUs (Intel Xeon), summing to 43 s.", "BoltzTraP2, band interpolation and Boltzmann transport (8 atoms, 4 bands, 289 irreducible k-points): 11 s on 4 vCPUs (Intel Xeon).", "Together these used 15 vCPU-minutes."]}}